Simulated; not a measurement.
{"formula": "Ba3Ag9Al2", "space_group": "Immm", "property": "Bader charges", "method": {"name": "r²SCAN, with Bader's analysis of the density", "program": "our DFT code", "known_error": "In our tests on over 100 crystals, our DFT code's and VASP's mean charges of an element differed by 0.01 e in the median, and by about 0.3 e at most, in perchlorates, where our DFT code's match a calculation with all the electrons."}, "notes": ["Sites are numbered by element in the order of the structure's list, and are given only where an element's atoms differ by 0.05 e or more.", "A Bader charge is not an oxidation state: in a salt it's usually smaller, and in an alloy it also counts how the atoms share the space.", "Our own script averages the atoms' charges, and gives any maximum of the density on a bond between two like atoms of a non-metal or metalloid to those atoms.", "Electrons between the atoms, as in an electride, count as an atom's unless the density has a maximum there."], "caution": "The crystal's structure or ground state is in some doubt; see the notes after the results.", "values": {"mean_charges_e": {"Ba": 1.26, "Ag": -0.58, "Al": 0.72}, "charges_of_unlike_sites_e": {"Ag1": -0.36, "Ag2": -0.59, "Ag3": -0.62}, "mean_basin_volumes_Å3": {"Ba": 29.0, "Ag": 25.3, "Al": 17.5}}, "structure": {"cell": {"a": 4.7, "b": 10.975, "c": 13.576}, "sites": [["Ba", "2a", 0, 0, 0], ["Ba", "4i", 0, 0, 0.3044], ["Ag", "2d", 0.5, 0, 0.5], ["Ag", "8l", 0, 0.283, 0.105], ["Ag", "8l", 0, 0.3094, 0.3119], ["Al", "4h", 0, 0.2311, 0.5]], "relaxed_in": "r²SCAN", "starting_structure": "a guess, made by putting other elements into a known structure and scaling its cell"}, "ground_state": {"method": "r²SCAN", "program": "our DFT code", "energy_above_hull_meV_per_atom": 90, "magnetic_order": "none"}, "notes_on_the_results": {"notes": ["The remaining notes are on the crystal's structure and ground state.", "The crystal's relaxation moved far from the starting structure."]}, "run_times": {"this_property": ["Our DFT code, r²SCAN single point with Bader charges (14 atoms, 288 k-points): 15 s on 16 vCPUs (AMD EPYC)."]}}